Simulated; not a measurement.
{"material": "P-42₁m BaSe₃(001) on Fm-3m CaO(100)", "family": "junctions of semiconductors and insulators", "design": {"substrate": "CaO", "film": "BaSe3", "fit": 1}, "method": "One abrupt interface between two stoichiometric slabs in vacuum, at 0 K, with the film strained to the substrate. Indices are on the axes of each space group's standard setting. Each crystal was relaxed beforehand in r²SCAN+rVV10 in VASP. The learned potential PET-MAD ranked its faces and endings, and with D3 chose the arrangement, and but for magnetic metals and some other magnets set the film's thinning and inner displacements and each slab's far face, which DFT holds as they are. r²SCAN+rVV10 in our DFT code (PAW, 480 eV, dipole correction) relaxed up to 6 Å on each side of the interface, and the same atoms of each slab alone, for up to three pairs of endings. The values are those of the pair with the highest work of separation less the cost of its two cuts, which is the potential's less what the bare slabs gain in DFT. Band edges are those of the unstrained bulk crystals in HSE06, plus any spin–orbit shift from r²SCAN in VASP, lined up by the atoms' potentials in each slab's middle, and followed to the interface along any field there.", "check_against_measurements": {"summary": "The valence offsets were compared with published measurements on 103 pairs, whatever face was measured, and the conduction offsets on 40, many of them derived from measured gaps. They were 0.91 and 0.93 eV off (root mean square). Half of the valence offsets were within 0.38 eV, but 19 missed by over 1 eV, and the worst by 3.9 eV. Sorted afterwards, those with a face that is said to be made neutral by a partly filled plane, or with a warning of a field, did no better than predicting no change, and those with a gap of over 6 eV were about 1.2 eV off. The work and the dipole are unchecked. About a fifth of the library was added after this comparison: most of its magnets, ordered alloys and semimetals, every crystal of over 24 atoms, and those with Pr, Nd or a noble gas.", "properties": {"valence offset": {"bar": "missed, with a mean error in a change of 0.92 eV, against a bar of 0.35 and 1.76 for predicting no change", "least_change_taken_as_resolved": "0.95 eV"}, "conduction offset": {"bar": "missed, with a mean error in a change of 0.70 eV, against a bar of 0.35 and 1.42 for predicting no change", "least_change_taken_as_resolved": "0.95 eV"}}}, "known_limit": "Our DFT code often warns that a k-mesh, which is shifted off Γ, lacks the crystal's symmetry. For 107 bulk crystals with that warning, the HSE06 gaps were within 0.1 eV of VASP's. Its effect on the slabs is untested.", "warnings": ["Nothing tests how far the two crystals would react in time, or whether this interface could be grown. Other faces, endings or oxygen contents can give very different values."], "caution": "Some of these results are doubtful; see the notes after them.", "substrate": {"formula": "CaO", "space_group": "Fm-3m", "lattice_lengths_A": [4.793, 4.793, 4.793], "face": "(100)", "cells_in_the_ending": 1, "outer_planes_before_relaxing": "CaO, CaO at 2.4 Å", "on_the_relaxed_bare_face": "each element's outermost atom lies at a depth of 0.0 Å for Ca and 0.0 Å for O", "hse06_gap_eV": 5.31, "r2scan_rvv10_gap_without_spin_orbit_coupling_eV": 4.16, "spin_orbit_coupling_included": false, "bare_ionisation_energy_eV": 5.2, "bare_electron_affinity_eV": -0.12}, "film": {"formula": "BaSe3", "space_group": "P-42_1m", "lattice_lengths_A": [7.308, 7.308, 4.229], "face": "(001)", "cells_in_the_ending": 1, "outer_planes_before_relaxing": "Se₂, Se at 1.3 Å, Ba₂ at 2.1 Å, Se at 2.8 Å (the cut goes through a plane of Se₄, and leaves it partly filled, with Se₂)", "on_the_relaxed_bare_face": "each element's outermost atom lies at a depth of 0.0 Å for Se and 1.8 Å for Ba", "note": "The lattice lengths are the unstrained crystal's, and the bare levels the strained film's.", "hse06_gap_eV": 1.86, "r2scan_rvv10_gap_without_spin_orbit_coupling_eV": 1.33, "spin_orbit_coupling_included": true, "bare_ionisation_energy_eV": 6.34, "bare_electron_affinity_eV": 4.48}, "fit": "1 cell of BaSe₃(001) on 5 of CaO(100), with [100] along [01-3], in 57.4 Å² and 128 atoms; the film is strained by +3.7% and +3.7% in the plane and −2.0% along its normal", "values": {"valence_offset_eV": -0.53, "conduction_offset_eV": -3.98, "work_of_separation_J_per_m2": 0.32, "shortest_distance_across_A": 3.07, "interface_dipole_eV": 0.62, "alignment": "staggered (type II), with the lower conduction edge in BaSe₃ and the higher valence edge in CaO"}, "standard_errors": {}, "definitions": {"valence_offset_eV": "The film's valence edge less the substrate's.", "conduction_offset_eV": "The film's conduction edge less the substrate's.", "work_of_separation_J_per_m2": "The energy to part the interface into two relaxed slabs, with the film still strained.", "shortest_distance_across_A": "The shortest distance between an atom of the substrate and one of the film.", "interface_dipole_eV": "How far joining raises the film's levels against the substrate's, from where a common vacuum level puts them."}, "search": ["the learned potential PET-MAD, with D3's dispersion, relaxed 32 placings, and has a work of separation of 0.49 J/m² for this one", "CaO ends, before relaxing and in one cell of its face, in CaO, CaO at 2.4 Å", "BaSe₃ ends, before relaxing and in one cell of its face, in Se₂, Se at 1.3 Å, Ba₂ at 2.1 Å, Se at 2.8 Å (the cut goes through a plane of Se₄, and leaves it partly filled, with Se₂)"], "other_endings": [], "bonding": "shortest distance across 3.07 Å (Se–Ca, the film's atom first); contacts within 1.17 times their covalent radii and 0.7 Å of both atoms' shortest: Se–Ca 5.2 per nm² at 3.07–3.42 Å", "structure": {"cell_A": [[3.389, 6.778, 0.0], [-6.778, 3.389, 0.0], [0.0, 0.0, 57.6]], "symbols": "Ca O Ca O Ca O Ca O Ca O Ca O Ca O Ca O Ca O Ca O Ca O Ca O Ca O Ca O Ca O Ca O Ca O Ca O Ca O Ca O Ca O Ca O Ca O Ca O Ca O Ca O Ca O Ca O Ca O Ca O Ca O Ca O Ca O Ca O Ca O Ca O Ca O Ca O Ca O Ca O Se Se Se Ba Ba Se Se Se Se Se Se Ba Ba Se Se Se Se Se Se Ba Ba Se Se Se Se Se Se Ba Ba Se Se Se Se Se Se Ba Ba Se Se Se Se Se Se Ba Ba Se Se Se", "substrate_atoms": 80, "positions_from_the_learned_potential_A": [[-1.69, 5.08, 6.78], [-3.39, 3.39, 6.81], [-3.39, 3.39, 9.14], [-1.7, 5.08, 9.15], [-1.69, 5.08, 11.53], [-3.39, 3.39, 11.53], [-3.39, 3.39, 13.93], [-1.69, 5.08, 13.93], [-1.69, 5.08, 16.33], [-3.39, 3.39, 16.33], [-3.39, 3.39, 18.72], [-1.69, 5.08, 18.72], [-1.69, 5.08, 21.14], [-3.39, 3.39, 21.1], [-3.39, 3.39, 23.5], [-1.69, 5.09, 23.47], [-1.69, 8.47, 6.78], [-3.39, 6.78, 6.81], [-3.39, 6.78, 9.14], [-1.7, 8.47, 9.15], [-1.69, 8.47, 11.53], [-3.39, 6.78, 11.53], [-3.39, 6.78, 13.93], [-1.69, 8.47, 13.93], [-1.69, 8.47, 16.33], [-3.39, 6.78, 16.33], [-3.39, 6.78, 18.72], [-1.69, 8.47, 18.72], [-1.7, 8.48, 21.14], [-3.38, 6.78, 21.09], [-3.4, 6.8, 23.51], [-1.69, 8.48, 23.47], [-5.08, 5.08, 6.78], [-3.39, 10.16, 6.81], [-3.39, 10.17, 9.14], [-5.08, 5.08, 9.15], [-5.08, 5.08, 11.53], [-6.78, 3.39, 11.53], [-6.78, 3.39, 13.93], [-5.08, 5.08, 13.93], [-5.08, 5.08, 16.33], [-6.78, 3.39, 16.33], [3.39, 6.78, 18.72], [-5.08, 5.08, 18.72], [-5.09, 5.08, 21.13], [-6.78, 3.39, 21.09], [3.35, 6.78, 23.54], [-5.09, 5.05, 23.42], [1.7, 5.08, 6.78], [-0.0, 3.39, 6.81], [0.0, 3.39, 9.14], [1.69, 5.08, 9.15], [1.69, 5.08, 11.53], [0.0, 3.39, 11.53], [0.0, 3.39, 13.93], [1.69, 5.08, 13.93], [1.69, 5.08, 16.33], [0.0, 3.39, 16.33], [0.0, 3.39, 18.72], [1.69, 5.08, 18.72], [1.69, 5.09, 21.1], [-0.0, 3.39, 21.09], [0.04, 3.4, 23.53], [1.7, 5.09, 23.33], [-1.69, 1.69, 6.78], [-0.0, 6.78, 6.81], [0.0, 6.78, 9.14], [-1.7, 1.69, 9.15], [-1.69, 1.69, 11.53], [0.0, 6.78, 11.53], [0.0, 6.78, 13.93], [-1.69, 1.69, 13.93], [-1.69, 1.69, 16.33], [0.0, 6.78, 16.33], [0.0, 6.78, 18.72], [-1.69, 1.69, 18.72], [-1.69, 1.7, 21.13], [-0.01, 6.79, 21.09], [0.01, 6.77, 23.51], [-1.68, 1.74, 23.42], [-1.54, 4.04, 50.81], [-5.21, 2.82, 50.82], [-3.38, 3.43, 49.44], [-1.66, 6.82, 48.99], [0.03, 1.74, 48.99], [1.73, 5.13, 48.19], [1.07, 7.06, 46.96], [-4.41, 6.56, 46.97], [-1.44, 4.07, 46.75], [-5.3, 2.78, 46.75], [-3.37, 3.42, 45.47], [-1.67, 6.81, 44.77], [0.03, 1.73, 44.77], [1.72, 5.12, 44.06], [1.09, 7.02, 42.75], [-4.43, 6.6, 42.75], [-1.46, 4.05, 42.65], [-5.27, 2.8, 42.65], [-3.37, 3.42, 41.33], [-1.67, 6.81, 40.63], [0.03, 1.73, 40.63], [1.72, 5.12, 39.92], [1.09, 7.02, 38.61], [-4.43, 6.6, 38.61], [-1.46, 4.05, 38.51], [-5.27, 2.8, 38.51], [-3.37, 3.42, 37.19], [-1.67, 6.81, 36.49], [0.03, 1.73, 36.48], [1.72, 5.12, 35.78], [1.09, 7.02, 34.47], [-4.43, 6.6, 34.47], [-1.46, 4.05, 34.36], [-5.27, 2.8, 34.36], [-3.37, 3.42, 33.05], [-1.67, 6.81, 32.34], [0.03, 1.73, 32.34], [1.73, 5.12, 31.64], [1.05, 7.04, 30.33], [-4.41, 6.58, 30.34], [-1.45, 4.1, 30.04], [-5.33, 2.72, 30.15], [-3.42, 3.38, 28.87], [-1.67, 6.84, 28.08], [0.05, 1.69, 28.27], [1.74, 5.12, 27.72], [1.31, 7.01, 26.3], [-4.6, 6.6, 26.33]], "relaxed_positions_A": [[-1.69, 5.08, 6.78], [-3.39, 3.39, 6.81], [-3.39, 3.39, 9.14], [-1.7, 5.08, 9.15], [-1.69, 5.08, 11.53], [-3.39, 3.39, 11.53], [-3.39, 3.39, 13.93], [-1.69, 5.08, 13.93], [-1.69, 5.08, 16.33], [-3.39, 3.39, 16.33], [-3.39, 3.39, 18.72], [-1.69, 5.08, 18.72], [-1.69, 5.08, 21.12], [-3.39, 3.39, 21.14], [-3.39, 3.39, 23.49], [-1.69, 5.08, 23.5], [-1.69, 8.47, 6.78], [-3.39, 6.78, 6.81], [-3.39, 6.78, 9.14], [-1.7, 8.47, 9.15], [-1.69, 8.47, 11.53], [-3.39, 6.78, 11.53], [-3.39, 6.78, 13.93], [-1.69, 8.47, 13.93], [-1.69, 8.47, 16.33], [-3.39, 6.78, 16.33], [-3.39, 6.78, 18.72], [-1.69, 8.47, 18.72], [-1.7, 8.48, 21.12], [-3.38, 6.77, 21.12], [-3.39, 6.8, 23.48], [-1.7, 8.47, 23.5], [-5.08, 5.08, 6.78], [-3.39, 10.16, 6.81], [-3.39, 10.17, 9.14], [-5.08, 5.08, 9.15], [-5.08, 5.08, 11.53], [-6.78, 3.39, 11.53], [-6.78, 3.39, 13.93], [-5.08, 5.08, 13.93], [-5.08, 5.08, 16.33], [-6.78, 3.39, 16.33], [3.39, 6.78, 18.72], [-5.08, 5.08, 18.72], [-5.09, 5.08, 21.12], [-6.77, 3.4, 21.13], [3.36, 6.77, 23.51], [-5.08, 5.06, 23.46], [1.7, 5.08, 6.78], [-0.0, 3.39, 6.81], [0.0, 3.39, 9.14], [1.69, 5.08, 9.15], [1.69, 5.08, 11.53], [0.0, 3.39, 11.53], [0.0, 3.39, 13.93], [1.69, 5.08, 13.93], [1.69, 5.08, 16.33], [0.0, 3.39, 16.33], [0.0, 3.39, 18.72], [1.69, 5.08, 18.72], [1.7, 5.08, 21.09], [-0.0, 3.38, 21.13], [0.03, 3.4, 23.5], [1.69, 5.08, 23.35], [-1.69, 1.69, 6.78], [-0.0, 6.78, 6.81], [0.0, 6.78, 9.14], [-1.7, 1.69, 9.15], [-1.69, 1.69, 11.53], [0.0, 6.78, 11.53], [0.0, 6.78, 13.93], [-1.69, 1.69, 13.93], [-1.69, 1.69, 16.33], [0.0, 6.78, 16.33], [0.0, 6.78, 18.72], [-1.69, 1.69, 18.72], [-1.69, 1.7, 21.12], [-0.01, 6.79, 21.12], [0.0, 6.76, 23.47], [-1.7, 1.72, 23.47], [-1.55, 4.03, 50.74], [-5.22, 2.81, 50.75], [-3.39, 3.42, 49.36], [-1.68, 6.81, 48.92], [0.02, 1.73, 48.91], [1.72, 5.12, 48.11], [1.06, 7.05, 46.89], [-4.42, 6.55, 46.9], [-1.45, 4.06, 46.68], [-5.31, 2.77, 46.68], [-3.38, 3.41, 45.4], [-1.68, 6.8, 44.7], [0.01, 1.72, 44.7], [1.71, 5.11, 43.99], [1.08, 7.01, 42.68], [-4.45, 6.59, 42.68], [-1.47, 4.04, 42.57], [-5.28, 2.79, 42.58], [-3.38, 3.41, 41.26], [-1.68, 6.8, 40.56], [0.01, 1.72, 40.55], [1.71, 5.11, 39.85], [1.08, 7.01, 38.53], [-4.45, 6.59, 38.53], [-1.47, 4.04, 38.43], [-5.28, 2.79, 38.43], [-3.38, 3.41, 37.11], [-1.68, 6.8, 36.41], [0.01, 1.72, 36.41], [1.71, 5.11, 35.71], [1.08, 7.01, 34.39], [-4.45, 6.59, 34.39], [-1.47, 4.04, 34.29], [-5.28, 2.79, 34.29], [-3.38, 3.41, 32.97], [-1.68, 6.8, 32.27], [0.01, 1.72, 32.27], [1.7, 5.11, 31.64], [1.06, 7.01, 30.33], [-4.42, 6.59, 30.33], [-1.47, 4.1, 30.02], [-5.29, 2.72, 30.07], [-3.4, 3.4, 28.81], [-1.65, 6.82, 27.9], [0.04, 1.71, 28.16], [1.73, 5.12, 27.69], [1.32, 7.01, 26.24], [-4.62, 6.6, 26.28]], "largest_force_eV_per_A": 0.019}, "notes_on_the_results": {"warnings": ["In the slab of BaSe₃, the elements' potentials have shifted from the bulk's by amounts that differ by 0.29 eV, and their mean places its edges.", "BaSe₃'s bare levels, and so the dipole, are those of its partly filled plane, and may be far from a real surface's. So may the line-up, where the crystals hardly bond."]}, "run_times": ["structure search with the learned potential PET-MAD and D3 (128 atoms): 161 s on 16 vCPUs (AMD EPYC).", "r²SCAN+rVV10 potentials and edges of a bulk crystal in our DFT code, 2 runs (2 to 8 atoms): 4 to 6 s each on 16 vCPUs (AMD EPYC).", "HSE06 band edges of a bulk crystal in our DFT code, 2 runs (2 to 8 atoms): 9 to 23 s each on 16 vCPUs (AMD EPYC).", "r²SCAN+rVV10 relaxation of a slab in our DFT code, 3 runs (48 to 128 atoms): 39 to 814 s each on 16 vCPUs (AMD EPYC, Intel Xeon).", "r²SCAN+rVV10 single point of a slab in our DFT code, 3 runs (48 to 128 atoms): 41 to 1,237 s each on 16 vCPUs (AMD EPYC, Intel Xeon)."]}